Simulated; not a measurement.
{"formula": "Sc5Rh6In", "space_group": "Immm", "property": "Bader charges", "method": {"name": "r²SCAN, with Bader's analysis of the density", "program": "our DFT code", "known_error": "In our tests on over 100 crystals, our DFT code's and VASP's mean charges of an element differed by 0.01 e in the median, and by about 0.3 e at most, in perchlorates, where our DFT code's match a calculation with all the electrons."}, "notes": ["Sites are numbered by element in the order of the structure's list, and are given only where an element's atoms differ by 0.05 e or more.", "A Bader charge is not an oxidation state: in a salt it's usually smaller, and in an alloy it also counts how the atoms share the space.", "Our own script averages the atoms' charges, and gives any maximum of the density on a bond between two like atoms of a non-metal or metalloid to those atoms.", "Electrons between the atoms, as in an electride, count as an atom's unless the density has a maximum there."], "structure": {"cell": {"a": 4.525, "b": 6.442, "c": 13.545}, "sites": [["Sc", "2a", 0, 0, 0], ["Sc", "4i", 0, 0, 0.3392], ["Sc", "4j", 0.5, 0, 0.1691], ["Rh", "4h", 0, 0.2589, 0.5], ["Rh", "8l", 0, 0.2462, 0.1685], ["In", "2d", 0.5, 0, 0.5]], "relaxed_in": "r²SCAN", "starting_structure": "a guess, made by putting other elements into another crystal's structure, and relaxing or resizing it with learned potentials"}, "values": {"mean_charges_e": {"Sc": 1.58, "Rh": -1.38, "In": 0.37}, "charges_of_unlike_sites_e": {"Rh1": -1.32, "Rh2": -1.41}, "mean_basin_volumes_Å3": {"Sc": 10.0, "Rh": 21.8, "In": 16.5}}, "ground_state": {"method": "r²SCAN", "program": "our DFT code", "energy_above_hull_meV_per_atom": 7, "magnetic_order": "none"}, "run_times": {"this_property": ["Our DFT code, r²SCAN single point with Bader charges (12 atoms, 480 k-points): 13 s on 16 vCPUs (AMD EPYC)."]}}